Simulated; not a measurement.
{"material": "Fm-3m CaSe(100) on Fd-3m MgAl₂O₄(100)", "family": "junctions of semiconductors and insulators", "design": {"substrate": "MgAl2O4", "film": "CaSe", "fit": 1}, "method": "One abrupt interface between two stoichiometric slabs in vacuum, at 0 K, with the film strained to the substrate. Indices are on the axes of each space group's standard setting. Each crystal was relaxed beforehand in r²SCAN+rVV10 in VASP. The learned potential PET-MAD ranked its faces and endings, and with D3 chose the arrangement, and but for magnetic metals and some other magnets set the film's thinning and inner displacements and each slab's far face, which DFT holds as they are. r²SCAN+rVV10 in our DFT code (PAW, 480 eV, dipole correction) relaxed up to 6 Å on each side of the interface, and the same atoms of each slab alone, for up to three pairs of endings. The values are those of the pair with the highest work of separation less the cost of its two cuts, which is the potential's less what the bare slabs gain in DFT. That pair's bare substrate is then looked up in a table, made once beforehand, of the slabs that this library's calculations relaxed for the same cut of that face. The lowest in the same cell and on the same k-mesh is taken, unless one on another mesh, or in a smaller cell that tiles this one, is clearly lower. Any with more paired anions is passed over. The table's slab is run as it stands, in this cell and on this k-mesh, and here it's 0.81 J/m² lower than the search's own. So the work of separation, the substrate's bare levels and the dipole are that slab's. The bare film is the search's own, and may not be its lowest. The field that carries the joined cell's band edges to the interface is still fitted with the search's own slab. Band edges are those of the unstrained bulk crystals in HSE06, plus any spin–orbit shift, lined up by the atoms' potentials in each slab's middle, and followed to the interface along any field there. The spin–orbit shifts of CaSe are from r²SCAN in VASP.", "check_against_measurements": {"summary": "The valence offsets were compared with published measurements on 103 pairs, whatever face was measured, and the conduction offsets on 40, many of them derived from measured gaps. They were 0.91 and 0.93 eV off (root mean square). Half of the valence offsets were within 0.38 eV, but 19 missed by over 1 eV, and the worst by 3.9 eV. Sorted afterwards, those with a face that is said to be made neutral by a partly filled plane, or with a warning of a field, did no better than predicting no change, and those with a gap of over 6 eV were about 1.2 eV off. The work and the dipole are unchecked. About a fifth of the library was added after this comparison: most of its magnets, ordered alloys and semimetals, every crystal of over 24 atoms, and those with Pr, Nd or a noble gas.", "properties": {"valence offset": {"bar": "missed, with a mean error in a change of 0.92 eV, against a bar of 0.35 and 1.76 for predicting no change", "least_change_taken_as_resolved": "0.95 eV"}, "conduction offset": {"bar": "missed, with a mean error in a change of 0.70 eV, against a bar of 0.35 and 1.42 for predicting no change", "least_change_taken_as_resolved": "0.95 eV"}}}, "known_limit": "Our DFT code often warns that a k-mesh, which is shifted off Γ, lacks the crystal's symmetry. For 107 bulk crystals with that warning, the HSE06 gaps were within 0.1 eV of VASP's. Its effect on the slabs is untested.", "warnings": ["Nothing tests how far the two crystals would react in time, or whether this interface could be grown. Other faces, endings or oxygen contents can give very different values."], "caution": "Some of these results are doubtful; see the notes after them.", "substrate": {"formula": "MgAl2O4", "space_group": "Fd-3m", "lattice_lengths_A": [8.062, 8.062, 8.062], "face": "(100)", "cells_in_the_ending": 1, "outer_planes_before_relaxing": "AlO₂, Mg at 1.1 Å, Al₂O₄ at 2.1 Å (the cut goes through a plane of Al₂O₄, and leaves it partly filled, with AlO₂)", "on_the_relaxed_bare_face": "each element's outermost atom lies at a depth of 0.0 Å for O, 1.0 Å for Al and 1.2 Å for Mg", "hse06_gap_eV": 7.27, "r2scan_rvv10_gap_without_spin_orbit_coupling_eV": 6.22, "spin_orbit_coupling_included": false, "bare_ionisation_energy_eV": 8.99, "bare_electron_affinity_eV": 1.72}, "film": {"formula": "CaSe", "space_group": "Fm-3m", "lattice_lengths_A": [5.92, 5.92, 5.92], "face": "(100)", "cells_in_the_ending": 1, "outer_planes_before_relaxing": "CaSe, CaSe at 3.0 Å", "on_the_relaxed_bare_face": "each element's outermost atom lies at a depth of 0.0 Å for Se and 0.1 Å for Ca", "note": "The lattice lengths are the unstrained crystal's, and the bare levels the strained film's.", "hse06_gap_eV": 2.85, "r2scan_rvv10_gap_without_spin_orbit_coupling_eV": 2.46, "spin_orbit_coupling_included": true, "bare_ionisation_energy_eV": 4.91, "bare_electron_affinity_eV": 2.07}, "fit": "2 cells of CaSe(100) on 1 of MgAl₂O₄(100), with [010] along [011], in 32.5 Å² and 91 atoms; the film is strained by −3.7% and −3.7% in the plane and +1.2% along its normal", "values": {"valence_offset_eV": null, "conduction_offset_eV": null, "work_of_separation_J_per_m2": null, "shortest_distance_across_A": null, "interface_dipole_eV": null, "alignment": null}, "standard_errors": {}, "definitions": {"valence_offset_eV": "The film's valence edge less the substrate's.", "conduction_offset_eV": "The film's conduction edge less the substrate's.", "work_of_separation_J_per_m2": "The energy to part the interface into two relaxed slabs, with the film still strained.", "shortest_distance_across_A": "The shortest distance between an atom of the substrate and one of the film.", "interface_dipole_eV": "How far joining raises the film's levels against the substrate's, from where a common vacuum level puts them."}, "search": ["MgAl₂O₄ ends, before relaxing and in one cell of its face, in AlO₂, Mg at 1.1 Å, Al₂O₄ at 2.1 Å (the cut goes through a plane of Al₂O₄, and leaves it partly filled, with AlO₂)", "CaSe ends, before relaxing and in one cell of its face, in CaSe, CaSe at 3.0 Å"], "other_endings": [], "bonding": null, "structure": {"cell_A": [[5.7, 0.0, 0.0], [0.0, 5.7, 0.0], [0.0, 0.0, 51.84]], "symbols": "O Al O Mg O O Al Al O O Mg O O Al Al O O Mg O O Al Al O O Mg O O Al Al O O Mg O O Al Al O O Mg O O Al Al O O Mg O O Al Al O O Mg O O Al Al O O Mg O Al O Ca Se Ca Se Ca Se Ca Se Ca Se Ca Se Ca Se Ca Se Ca Se Ca Se Ca Se Ca Se Ca Se Ca Se", "substrate_atoms": 63, "positions_from_the_learned_potential_A": [[1.28, 3.2, 6.61], [5.66, 3.94, 7.24], [4.09, 4.57, 7.15], [2.75, 3.1, 7.78], [5.61, 1.12, 8.85], [0.09, 4.37, 8.98], [4.18, 5.61, 8.89], [1.35, 0.05, 9.21], [2.71, 4.44, 9.23], [2.79, 1.27, 8.96], [0.01, 2.7, 10.02], [1.56, 0.08, 11.02], [4.09, 0.01, 10.9], [2.87, 1.45, 11.04], [2.83, 4.28, 11.06], [4.12, 2.85, 11.14], [1.57, 2.84, 11.17], [5.64, 5.7, 12.07], [2.85, 4.12, 12.96], [2.85, 1.58, 12.96], [1.43, 2.85, 13.07], [4.28, 2.85, 13.07], [0.0, 1.58, 13.17], [5.7, 4.12, 13.17], [2.85, -0.0, 14.07], [4.43, 2.85, 14.97], [1.27, 2.85, 14.97], [-0.0, 4.28, 15.08], [-0.0, 1.43, 15.08], [1.27, -0.0, 15.19], [4.43, -0.0, 15.19], [2.85, 2.85, 16.09], [5.7, 1.27, 16.99], [5.7, 4.43, 16.99], [4.28, -0.0, 17.1], [1.43, -0.0, 17.1], [2.85, 4.43, 17.2], [2.85, 1.27, 17.2], [5.7, 2.85, 18.1], [1.58, -0.0, 19.0], [4.12, -0.0, 19.0], [2.85, 1.43, 19.11], [2.85, 4.28, 19.11], [4.12, 2.85, 19.22], [1.58, 2.85, 19.22], [5.7, 5.64, 20.11], [2.85, 4.13, 21.04], [2.86, 1.57, 21.01], [1.43, 2.84, 21.12], [4.26, 2.87, 21.12], [5.65, 1.57, 21.14], [0.01, 4.08, 21.27], [2.94, 0.02, 22.2], [4.43, 2.78, 23.16], [1.28, 2.72, 22.97], [0.05, 4.19, 23.24], [5.63, 1.33, 22.93], [1.27, 0.08, 23.26], [4.56, 5.61, 23.24], [2.73, 2.76, 24.35], [0.88, 4.06, 25.01], [1.55, 5.69, 25.05], [2.84, 1.07, 25.23], [0.5, 3.69, 45.1], [0.5, 0.84, 45.23], [0.5, 0.84, 42.22], [0.5, 3.69, 42.17], [0.5, 3.68, 39.21], [0.5, 0.83, 39.21], [0.5, 0.83, 36.21], [0.5, 3.68, 36.21], [0.5, 3.68, 33.21], [0.5, 0.83, 33.21], [0.51, 0.81, 30.25], [0.49, 3.66, 30.22], [0.47, 3.63, 27.19], [0.47, 0.8, 27.19], [3.35, 0.84, 45.1], [3.35, 3.69, 45.23], [3.35, 3.69, 42.22], [3.35, 0.84, 42.17], [3.35, 0.83, 39.21], [3.35, 3.68, 39.21], [3.35, 3.68, 36.21], [3.35, 0.83, 36.21], [3.35, 0.83, 33.21], [3.35, 3.68, 33.21], [3.34, 3.71, 30.18], [3.36, 0.86, 30.27], [3.38, 0.95, 27.33], [3.34, 3.79, 27.15]], "relaxed_positions_A": [[1.28, 3.2, 6.61], [5.66, 3.94, 7.24], [4.09, 4.57, 7.15], [2.75, 3.1, 7.78], [5.61, 1.12, 8.85], [0.09, 4.37, 8.98], [4.18, 5.61, 8.89], [1.35, 0.05, 9.21], [2.71, 4.44, 9.23], [2.79, 1.27, 8.96], [0.01, 2.7, 10.02], [1.56, 0.08, 11.02], [4.09, 0.01, 10.9], [2.87, 1.45, 11.04], [2.83, 4.28, 11.06], [4.12, 2.85, 11.14], [1.57, 2.84, 11.17], [5.64, 5.7, 12.07], [2.85, 4.12, 12.96], [2.85, 1.58, 12.96], [1.43, 2.85, 13.07], [4.28, 2.85, 13.07], [0.0, 1.58, 13.17], [5.7, 4.12, 13.17], [2.85, 0.0, 14.07], [4.43, 2.85, 14.97], [1.27, 2.85, 14.97], [0.0, 4.28, 15.08], [0.0, 1.43, 15.08], [1.27, 0.0, 15.19], [4.43, 0.0, 15.19], [2.85, 2.85, 16.09], [5.7, 1.27, 16.99], [5.7, 4.43, 16.99], [4.28, 0.0, 17.1], [1.43, 0.0, 17.1], [2.85, 4.43, 17.2], [2.85, 1.27, 17.2], [5.7, 2.85, 18.1], [1.58, 0.0, 19.0], [4.12, 0.0, 19.0], [2.85, 1.43, 19.11], [2.85, 4.28, 19.11], [4.12, 2.85, 19.22], [1.58, 2.85, 19.22], [5.7, 5.64, 20.11], [2.85, 4.13, 21.04], [2.86, 1.57, 21.02], [1.43, 2.83, 21.12], [4.26, 2.87, 21.13], [5.65, 1.56, 21.15], [0.01, 4.08, 21.27], [2.94, 0.02, 22.21], [4.43, 2.78, 23.16], [1.28, 2.72, 22.98], [0.05, 4.18, 23.25], [5.64, 1.33, 22.94], [1.27, 0.07, 23.27], [4.57, 5.6, 23.25], [2.73, 2.77, 24.36], [0.88, 4.07, 25.03], [1.54, 5.69, 25.06], [2.82, 1.08, 25.25], [0.5, 3.69, 45.13], [0.5, 0.84, 45.26], [0.5, 0.84, 42.24], [0.5, 3.69, 42.2], [0.5, 3.69, 39.24], [0.5, 0.84, 39.24], [0.5, 0.84, 36.24], [0.5, 3.69, 36.24], [0.5, 3.69, 33.24], [0.5, 0.84, 33.24], [0.5, 0.82, 30.27], [0.5, 3.67, 30.24], [0.46, 3.64, 27.21], [0.47, 0.81, 27.21], [3.35, 0.84, 45.13], [3.35, 3.7, 45.26], [3.35, 3.69, 42.24], [3.35, 0.84, 42.2], [3.35, 0.84, 39.24], [3.35, 3.69, 39.24], [3.35, 3.69, 36.24], [3.35, 0.84, 36.24], [3.35, 0.84, 33.24], [3.35, 3.69, 33.24], [3.34, 3.71, 30.21], [3.35, 0.86, 30.29], [3.37, 0.94, 27.35], [3.34, 3.78, 27.2]], "largest_force_eV_per_A": 0.022}, "notes_on_the_results": {"warnings": ["MgAl₂O₄'s bare levels, and so the dipole, are those of its partly filled plane, and may be far from a real surface's. So may the line-up, where the crystals hardly bond.", "In the slab of CaSe, the elements' potentials have shifted from the bulk's by amounts that differ by 0.33 eV, and their mean places its edges.", "Alone, the slab of MgAl₂O₄ has rearranged, moving an atom of O by 2.8 Å. Its bare levels are that slab's, and the work is measured against it.", "The method joins the film to the table's slab again only where under 0.5 J/m² of work is left, so this joined cell is the search's own, and may not be the lowest. A lower one would have a higher work, and could have another line-up and dipole.", "The comparison with measurements had each search's own bare slabs and joined cell, so it doesn't test a work that is found this way."], "why_null": "Values of valence_offset_eV, conduction_offset_eV, work_of_separation_J_per_m2, shortest_distance_across_A, interface_dipole_eV, alignment and bonding that aren't known to be sound are left out."}, "run_times": ["structure search with the learned potential PET-MAD and D3 (91 atoms): 307 s on 16 vCPUs (AMD EPYC).", "r²SCAN+rVV10 potentials and edges of a bulk crystal in our DFT code, 2 runs (2 to 14 atoms): 4 to 9 s each on 16 vCPUs (AMD EPYC).", "HSE06 band edges of a bulk crystal in our DFT code, 2 runs (2 to 14 atoms): 5 to 11 s each on 16 vCPUs (AMD EPYC, Intel Xeon).", "r²SCAN+rVV10 relaxation of a slab in our DFT code, 3 runs (28 to 91 atoms): 39 to 207 s each on 16 vCPUs (Intel Xeon).", "r²SCAN+rVV10 single point of a slab in our DFT code, 3 runs (28 to 91 atoms): 24 to 78 s each on 16 vCPUs (Intel Xeon).", "r²SCAN+rVV10 single point of the table's slab in our DFT code (63 atoms): 21 s on 16 vCPUs (AMD EPYC).", "HSE06 band edges of MgAl₂O₄, at listed points and over the zone, in our DFT code (14 atoms): 17 s on 16 vCPUs (AMD EPYC).", "HSE06 band edges of CaSe, at listed points and over the zone, in our DFT code (2 atoms): 10 s on 16 vCPUs (Intel Xeon)."]}